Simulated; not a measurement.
{"title": "V dissolved in Ta₄N₅", "series": ["Guests in Ta₄N₅, between the sites", "Guests in Ta₄N₅, on the Ta site", "V in conducting nitrides, between the sites", "V in conducting nitrides, on a metal's site"], "method": "Plane-wave PAW DFT in our DFT code, in a neutral periodic cell of the ideal crystal, of fixed size, at 0 K, with no zero-point energy or spin–orbit coupling. The learned potentials PET-MAD-S 1.6 and PET-OMat-S 1.0 proposed starting structures, and give none of the values. r²SCAN relaxed them with quicker settings: a 2×2×2 k-mesh, a smearing of 0.2 eV, coarser grids, larger cores for a host's late metals, and plane waves that fade out around 390 eV. r²SCAN's energies are single points at those structures, on a 5×5×5 mesh (interpolated from a coarser one) with that cutoff at 510 eV and a search for lower electronic and magnetic states, and are extrapolated from a smearing of 0.1 eV to none. PBEsol, RPBE and optB86b-vdW gave single points on the coarse mesh, with spin only where r²SCAN has moments and with those structures stretched to each one's own lattice, and take r²SCAN's correction for the mesh. Tantalum has 13 valence electrons.", "definitions": "A solution energy is that of putting one guest atom in the crystal, and is positive where that costs energy. The guest comes from body-centred cubic V. A removed host atom goes to a reservoir at either of two limits. Each is where the host meets that pure element (body-centred cubic Ta; N₂ gas) or, if that comes first, where the other element's vacancies cost nothing. Each method has its own limits, which are named as in r²SCAN. These are outer bounds, which ignore antisites, the host's other compounds and any that the guest would form. A relaxation volume is by how much the defect would swell the crystal at a fixed shape (which the bulk modulus also assumes), from the cell's pressure. The strain energy is roughly what that swelling would take off the solution energy, and hasn't been taken off. A route's highest saddle includes the making of any vacancy, and so is its activation energy in equilibrium, along its easiest direction. Routes and sites that aren't listed aren't compared, and may be lower.", "known_errors": "These solution energies haven't been checked against measurements. Interstitials' barriers in compounds haven't been checked against measurements. In tests, a final mesh 1.6 times as dense moved 9 solution energies by 0.03 eV on average (0.9% of their size, and 0.06 eV at most). Cells of twice the size moved 15 solution energies by 0.05 eV on average (1.4% of their size, and 0.19 eV at most). VASP in our DFT code's place moved 9 solution energies by 0.01 eV on average (0.3% of their size, and 0.03 eV at most).", "host": {"name": "Ta₄N₅", "structure": "rock salt with ordered vacancies on a fifth of the metal sites", "space_group": "I4/m (87)", "r²SCAN lattice constants, Å": [6.864, 6.864, 4.267], "r²SCAN bulk modulus, GPa": 311, "supercell": "135 sites, at least 12.6 Å from their images", "formation energy, eV per atom": {"r²SCAN": -1.26, "PBEsol": -1.26, "RPBE": -0.89, "optB86b-vdW": -1.26}, "r²SCAN mean Bader charges, e": {"Ta": 2.19, "N": -1.75}, "r²SCAN chemical potentials, in eV from the pure elements'": {"Ta-rich": {"Ta": 0.0, "N": -2.27}, "N-rich (where Ta vacancies cost nothing)": {"Ta": -1.96, "N": -0.7}}}, "sites": {"on the Ta site": {"solution energy, eV": {"against pure Ta": {"r²SCAN": -0.09, "PBEsol": 0.41, "RPBE": 0.2, "optB86b-vdW": 0.32}, "Ta-rich": {"r²SCAN": -0.09, "PBEsol": 0.41, "RPBE": 0.2, "optB86b-vdW": 0.32}, "N-rich (where Ta vacancies cost nothing)": {"r²SCAN": -2.05, "PBEsol": -2.42, "RPBE": -1.57, "optB86b-vdW": -2.24}}, "agreement": "r²SCAN, PBEsol, RPBE and optB86b-vdW put its value against pure Ta from -0.09 to 0.41 eV, a spread of 556% of r²SCAN's value, and differ on its sign.", "in r²SCAN": {"guest's nearest atoms' distances, Å": {"N": [2.03, 2.14, 2.15, 2.15, 2.16, 2.26]}, "guest's Bader charge, e": 1.57, "guest's Bader volume, Å³": 8.4, "guest's moment, μB": 1.35, "relaxation volume, Å³": -2.3, "those distances in the perfect crystal, Å": {"N": [2.07, 2.14, 2.14, 2.17, 2.2, 2.21]}, "guest's distance from the site, Å": 0.06, "largest move of a host atom, Å": 0.08, "strain energy of the fixed cell, eV": 0.0, "atoms around the guest (x y z from it, Å)": "N 0.71 1.90 0.00; N -2.06 0.58 0.00; N 0.05 -0.25 2.14; N 0.05 -0.25 -2.14; N 1.97 -0.90 0.00; N -0.62 -2.17 0.00; Ta -1.22 2.59 0.00; Ta 2.62 1.16 0.00; Ta -1.99 0.38 2.10; Ta -1.99 0.38 -2.10; Ta 2.14 -0.81 2.08; Ta 2.13 -0.81 -2.08; Ta -0.76 -2.28 2.06; Ta -0.76 -2.28 -2.06; Ta 1.41 -3.04 0.00"}}, "added, as an interstitial": {"solution energy, eV": {"r²SCAN": -0.06, "PBEsol": 0.03, "RPBE": 0.54, "optB86b-vdW": 0.09}, "agreement": "r²SCAN, PBEsol, RPBE and optB86b-vdW put it from -0.06 to 0.54 eV, a spread of 1000% of r²SCAN's value, and differ on its sign.", "in r²SCAN": {"form": "The guest lies off the sites, 2.13 Å from the nearest.", "guest's nearest atoms' distances, Å": {"N": [2.16, 2.16, 2.16, 2.16, 2.17, 2.17]}, "guest's Bader charge, e": 1.45, "guest's Bader volume, Å³": 8.5, "guest's moment, μB": 1.73, "relaxation volume, Å³": 4.1, "atoms around the guest (x y z from it, Å)": "N -2.07 0.62 0.00; N -0.62 -2.07 0.00; N 2.07 -0.62 0.00; N 0.62 2.07 0.00; N 0.00 0.00 2.17; N 0.00 0.00 -2.17; Ta -1.96 0.75 -2.20; Ta 1.96 -0.75 2.20; Ta -0.75 -1.96 -2.20; Ta -0.75 -1.96 2.20; Ta -1.96 0.75 2.20; Ta 0.75 1.96 2.20; Ta 0.75 1.96 -2.20; Ta 1.96 -0.75 -2.20; Ta -2.79 -1.54 0.00; Ta -1.54 2.79 0.00; Ta 1.54 -2.79 0.00; Ta 2.79 1.54 0.00", "strain energy of the fixed cell, eV": 0.01}}}, "compared": {"Ta-rich": {"lowest of these sites": {"r²SCAN": "Ta site", "PBEsol": "interstitial", "RPBE": "Ta site", "optB86b-vdW": "interstitial"}, "each route's highest saddle over the guest on its lowest site, eV": {"as an interstitial": {"r²SCAN": 5.22, "PBEsol": 5.18, "RPBE": 5.03, "optB86b-vdW": 5.01}}}, "N-rich (where Ta vacancies cost nothing)": {"lowest of these sites": {"r²SCAN": "Ta site", "PBEsol": "Ta site", "RPBE": "Ta site", "optB86b-vdW": "Ta site"}, "each route's highest saddle over the guest on its lowest site, eV": {"as an interstitial": {"r²SCAN": 7.18, "PBEsol": 7.64, "RPBE": 6.8, "optB86b-vdW": 7.34}}}}, "run_times": ["r²SCAN relaxation of the perfect supercell, in our DFT code (135 atoms): 188 s on 16 vCPUs (AMD EPYC).", "r²SCAN single points at the full cutoff, on the fine mesh with a search for lower electronic states, and on the coarse mesh, in our DFT code (135 atoms): 647 s on 16 vCPUs (AMD EPYC).", "single points in PBEsol, RPBE, optB86b-vdW, in our DFT code (135 atoms): 196 s on 8 vCPUs (AMD EPYC).", "relaxations of a reference crystal or molecule in each functional, in our DFT code, 8 runs (1 to 9 atoms): 5 to 170 s each on 8 vCPUs (AMD EPYC).", "a search for single sites' forms with the learned potential PET-MAD-S 1.6, which only proposes structures (135 atoms): 71 s on 4 vCPUs (Intel Xeon).", "r²SCAN relaxations of one site, in our DFT code (135 atoms): 492 s on 8 vCPUs (AMD EPYC 9755).", "r²SCAN single points at the full cutoff, on the fine mesh with a search for lower electronic states, and on the coarse mesh, in our DFT code, 5 runs (135 to 136 atoms): 34 to 42 s each on one H100.", "single points in PBEsol, RPBE, optB86b-vdW, in our DFT code, 2 runs (135 to 136 atoms): 28 to 114 s each on one H100.", "a search for forms and paths with the learned potential PET-MAD-S 1.6, which only proposes structures, 2 runs (136 atoms): 1,997 to 3,182 s each on 8 vCPUs (AMD EPYC).", "a stretch of the search for the lowest path, which is many r²SCAN relaxations and elastic bands, in our DFT code, 3 runs (136 atoms): 681 to 1,014 s each on one H100.", "a search for forms and paths with the learned potential PET-OMat-S 1.0, which only proposes structures (136 atoms): 3,126 s on 8 vCPUs (Intel Xeon)."]}